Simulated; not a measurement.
{"formula": "CsRhF6", "space_group": "R-3", "property": "effective masses", "method": {"name": "r²SCAN without spin–orbit coupling or phonons, as the bare bands' conductivity masses, averaged over each edge's carriers at 300 K", "program": "The DFT code and BoltzTraP2 26.3.1"}, "notes": ["A carrier's mass is the harmonic mean over directions.", "The distance to the next band is the least at one k-point, among the states within 0.1 eV of the edge.", "The masses are averaged over magnetic domains.", "The moments are held in their order, which a real crystal may have lost at 300 K. Another order, even of nearly the same energy, can halve or double a heavy mass.", "Values are capped at 50 mₑ. A heavier mass is only rough, and the interpolation's noise can make it far too light.", "The remaining notes are on the crystal's structure and ground state.", "r²SCAN can choose the wrong magnetic order, or give one to a crystal that really has none."], "caution": "Some of these results are doubtful; see the notes after them.", "values": {"electron_mass_mₑ": 34, "electron_masses_by_direction_mₑ": {"in the ab plane": 34, "along c": 36}, "electron_density_of_states_mass_mₑ": 17, "effective_density_of_conduction_states_at_300_K_per_cm3": 1.8e+21, "distance_to_the_next_conduction_band_of_its_spin_eV": 0.0, "hole_mass_mₑ": 29, "hole_masses_by_direction_mₑ": {"in the ab plane": "over 50", "along c": 12}, "hole_density_of_states_mass_mₑ": 19, "effective_density_of_valence_states_at_300_K_per_cm3": 2.1e+21, "distance_to_the_next_valence_band_of_its_spin_eV": 0.52}, "structure": {"cell": {"a": 7.808, "c": 7.922}, "sites": [["Cs", "3a", 0, 0, 0], ["Rh", "3b", 0, 0, 0.5], ["F", "18f", 0.0466, 0.2144, 0.6364]], "relaxed_in": "r²SCAN", "starting_structure": "a guess, made by putting other elements into another crystal's structure, and relaxing or resizing it with learned potentials"}, "ground_state": {"method": "r²SCAN", "program": "dft", "energy_above_hull_meV_per_atom": 0, "magnetic_order": "antiferromagnetic"}, "notes_on_the_results": {"notes": ["Holes: 110 mₑ in the ab plane and 11.8 along c, with a harmonic mean of 28.9. Their density-of-states mass, with all bands and valleys, is 18.9 mₑ. At the edge's own wavevector, the next band of its spin lies 0.54 eV lower. Among the states within 0.1 eV of the edge, that vertical distance falls to about 0.52 eV.", "The gap of these bands, 0.35 eV, is well under HSE06's, 2.01, so their edges may be other states than the real ones, or have other shapes.", "The magnetic cell is twice as large as the crystal's primitive cell. That folds the bands, so the next band can be the same one, brought from another wavevector.", "The remaining notes are on the crystal's structure and ground state.", "The pattern of the opposed spins is in doubt, since the order that was lowest in rougher runs seems to lack a change of structure by which the ground state gained.", "In its magnetic order, a distortion strains the crystal by up to 1.4% and shifts atoms by up to 0.05 Å, which is averaged out in the structure that is given.", "Without a U, the gap in r²SCAN of a compound with moments on an open d shell can be several times too narrow.", "The ground state leaves out spin–orbit coupling, which is strong on Rh, and can change or remove the moments, and with them the order and any gap."], "on_the_method": {"known_error": "We have no test on magnets or on bands as narrow as its electrons' and holes', whose masses depend strongly on the functional, and whose real carriers often hop as small polarons."}}, "run_times": {"this_property": ["r²SCAN single point with band energies, 4 runs (16 atoms, 216 k-points, spin-polarised): from 26 s (bands at 98 k-points) to 41 s (bands at 320 k-points) on 16 vCPUs (AMD EPYC), summing to 2.4 min.", "BoltzTraP2, band interpolation and Boltzmann transport (16 atoms, 6 bands, 329 irreducible k-points): 3 s on 4 vCPUs (AMD EPYC).", "Together these used 39 vCPU-minutes."]}}